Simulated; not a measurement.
{"material": "amorphous Ge₂₇Ga₆Si₆Te₅₁.₂Se₉.₈", "family": "chalcogenide glasses", "design": {"Ge": 27, "As": 0, "Sb": 0, "Si": 6, "Ga": 6, "chalcogens": {"Te": 84, "Se": 16}}, "nominal_atomic_percent": {"Ge": 27, "Ga": 6, "Si": 6, "Te": 51.24, "Se": 9.76}, "method": "One small cell of this glass, which a learned potential quenched from the melt. r²SCAN-D3 in the DFT code relaxed the atoms without spin, in a cell whose volume the potential had set, and HSE06 was run on the result. A gap lies between a cell's highest filled and lowest empty levels at Γ. The gap without tail states leaves about four orbitals per hundred atoms out of each band. The formation energy is from the elements' crystals, with no correction. The quench is many orders of magnitude faster than any real melt's, and the glass has no hydrogen or pores, so a deposited film may be denser or lighter. This composition may crystallise or unmix when it is really melted. In tests r²SCAN-D3 lowered the potential's resting cells by 20 to 75 meV/atom, so the potential's structures are approximate.", "check_against_measurements": "None of these values has been checked against measurements.", "atoms_in_the_cell": {"Ga": 4, "Ge": 22, "Se": 8, "Si": 5, "Te": 42}, "shows_crystalline_order": false, "formation_energy_ev_per_atom": -0.032, "r2scan_gap_ev": 0.39, "r2scan_gap_without_tail_states_ev": 0.803, "hse06_gap_ev": 0.659, "hse06_gap_without_tail_states_ev": 1.09, "relaxation": {"converged": true, "steps": 10, "energy_change_ev": -2.252, "largest_force_left_ev_per_angstrom": 0.048}, "structure_from_the_learned_potential": {"cubic_cell_side_angstrom": 13.876, "positions_angstrom": {"Ga": [[7.883, 13.647, 6.678], [12.406, 7.684, 0.693], [4.018, 0.619, 5.034], [4.368, 4.46, 5.507]], "Ge": [[13.287, 12.235, 10.771], [11.43, 1.128, 8.149], [7.445, 7.843, 9.359], [9.078, 7.123, 1.029], [3.944, 4.702, 11.048], [4.193, 8.482, 6.766], [1.22, 1.834, 3.201], [3.249, 10.5, 0.2], [10.758, 9.979, 12.244], [10.715, 9.826, 3.752], [13.411, 0.935, 13.758], [1.972, 5.917, 8.424], [4.596, 0.677, 9.111], [11.625, 4.271, 13.559], [9.891, 10.049, 7.123], [0.128, 9.468, 7.632], [5.738, 11.572, 11.135], [11.208, 1.53, 2.33], [2.207, 7.644, 5.127], [1.219, 11.612, 4.558], [6.834, 4.14, 0.127], [0.21, 2.766, 10.058]], "Se": [[6.236, 1.731, 0.344], [8.597, 13.55, 4.399], [11.933, 0.585, 5.772], [3.765, 2.18, 11.477], [7.151, 3.882, 11.544], [3.44, 7.679, 8.956], [3.477, 8.969, 12.069], [1.264, 2.728, 0.175]], "Si": [[10.697, 11.172, 1.69], [4.985, 7.704, 13.167], [10.187, 1.276, 4.525], [13.669, 4.256, 1.001], [5.988, 1.98, 12.001]], "Te": [[5.311, 12.949, 6.769], [6.98, 0.179, 10.503], [1.148, 13.032, 12.553], [12.499, 3.628, 8.118], [13.555, 9.662, 10.244], [9.68, 3.749, 1.315], [4.168, 5.353, 13.744], [5.27, 12.221, 13.687], [2.335, 10.79, 6.999], [3.484, 12.678, 3.08], [0.849, 6.535, 0.867], [8.824, 9.921, 0.487], [6.228, 9.833, 8.249], [7.24, 7.84, 12.035], [5.292, 10.85, 4.114], [0.115, 6.861, 6.745], [5.171, 8.85, 1.575], [9.196, 3.461, 5.374], [9.757, 13.423, 1.054], [13.462, 13.647, 2.497], [9.219, 12.206, 8.417], [6.872, 6.785, 2.657], [6.253, 6.294, 6.04], [11.841, 2.386, 11.744], [2.787, 5.506, 3.752], [10.861, 12.636, 11.652], [8.203, 2.219, 7.637], [12.214, 10.621, 5.928], [5.487, 2.526, 4.174], [6.7, 5.45, 8.639], [1.14, 5.325, 10.861], [13.094, 3.709, 3.424], [11.126, 7.28, 3.001], [10.006, 8.031, 8.802], [3.384, 12.377, 10.114], [12.742, 10.325, 0.371], [1.245, 9.249, 3.288], [1.583, 1.091, 5.795], [11.212, 6.6, 12.479], [8.428, 9.613, 5.003], [13.851, 13.664, 8.695], [3.125, 3.693, 7.669]]}}, "structure_relaxed_by_dft": {"cubic_cell_side_angstrom": 13.876, "positions_angstrom": {"Ga": [[7.772, 13.804, 6.695], [12.513, 7.626, 0.65], [3.808, 0.786, 4.973], [4.313, 4.363, 5.562]], "Ge": [[13.491, 12.087, 10.524], [11.398, 1.038, 8.426], [7.317, 7.932, 9.223], [9.009, 7.045, 1.069], [3.959, 4.738, 10.747], [4.191, 8.28, 6.655], [1.35, 1.98, 3.201], [2.792, 10.648, 0.148], [11.001, 9.813, 12.229], [10.676, 9.734, 3.722], [13.756, 0.8, 13.585], [1.927, 5.921, 8.512], [4.662, 0.559, 9.425], [11.718, 4.25, 13.515], [9.66, 10.076, 7.105], [0.142, 9.471, 7.456], [5.843, 11.376, 11.325], [11.146, 1.666, 2.61], [2.281, 7.577, 4.968], [1.09, 11.795, 4.571], [6.888, 4.488, 0.028], [0.207, 2.643, 10.182]], "Se": [[5.987, 2.147, 0.488], [8.449, 13.639, 4.436], [11.741, 0.433, 6.009], [3.88, 2.148, 11.336], [7.378, 3.802, 11.496], [3.404, 7.732, 8.865], [3.145, 9.017, 12.115], [1.334, 2.783, 0.045]], "Si": [[10.749, 11.109, 1.636], [4.86, 7.919, 13.074], [10.092, 1.301, 4.774], [13.747, 4.272, 0.963], [6.069, 2.094, 12.14]], "Te": [[5.177, 13.059, 6.7], [7.019, 0.065, 10.881], [1.685, 12.768, 12.202], [12.377, 3.58, 8.412], [13.742, 9.476, 10.047], [9.775, 3.622, 1.275], [4.291, 5.494, 13.572], [5.139, 11.99, 13.833], [2.262, 10.827, 6.802], [3.373, 12.629, 3.198], [0.952, 6.52, 0.784], [8.962, 9.895, 0.342], [6.153, 9.863, 7.841], [7.142, 8.028, 11.858], [5.457, 11.277, 4.4], [0.216, 6.863, 6.691], [5.525, 9.101, 1.375], [9.195, 3.518, 5.607], [9.852, 13.391, 1.177], [13.32, 0.091, 2.362], [8.664, 12.028, 8.48], [6.801, 6.91, 2.654], [6.123, 6.258, 6.021], [11.854, 2.079, 12.032], [2.834, 5.407, 3.713], [11.121, 12.422, 11.502], [8.345, 2.199, 7.884], [12.033, 10.698, 5.995], [5.556, 2.501, 4.296], [6.684, 5.49, 8.609], [1.176, 5.378, 10.912], [13.114, 3.702, 3.392], [11.096, 7.263, 2.905], [9.925, 8.218, 8.922], [3.476, 12.052, 10.074], [12.928, 10.271, 0.444], [1.055, 9.241, 3.426], [1.403, 1.172, 5.766], [11.297, 6.582, 12.39], [8.393, 9.263, 4.95], [0.156, 13.696, 8.639], [3.085, 3.731, 7.799]]}}, "run_times": ["a learned potential's quench at 0.5 K/ps in LAMMPS, 4 melts to a run, 4 runs (400 atoms): 7,410 to 7,711 s each on 4 vCPUs (Intel Xeon).", "a learned potential's quench of 6 small cells in LAMMPS (80 atoms): 229 s on 4 vCPUs (Intel Xeon).", "r²SCAN-D3 relaxation, 6 runs (78 to 83 atoms): 102 to 400 s each on 16 vCPUs (AMD EPYC, Intel Xeon).", "r²SCAN-D3 single point, 6 runs (78 to 83 atoms): 10 to 13 s each on 16 vCPUs (AMD EPYC).", "HSE06 single point, 6 runs (78 to 83 atoms): 29 to 63 s each on 16 vCPUs (AMD EPYC, Intel Xeon)."]}